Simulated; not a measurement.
{"reaction": "RhCp(CO) + H2O → RhHCp(OH)(CO)", "what": "Oxidative addition in the gas: the metal inserts into the O–H bond of H2O.", "abbreviations": {"Cp": "cyclopentadienyl, C5H5"}, "about": "One reaction of two uncharged molecules in the gas. The first is a precursor for atomic layer or chemical vapour deposition, a fragment of one or the product of its earlier exchanges, and the other a co-reactant, etchant, by-product or radical that it may meet. Such reactions run where doses overlap, and are only analogues of those on a surface. The reaction was listed by rule, so the same pair may react faster in another way, and its molecules may never have been made. Each is taken as a monomer, though some, such as BH3 and many of Al's, dimerise. Formulas show which atoms are joined, and no multiple bonds.", "method": {"program": "PySCF 2.15.1, in Gaussian basis sets with density fitting. Elements beyond Kr have scalar-relativistic core potentials, and lighter ones no relativity.", "search": "The learned potential OrbMol-v2 searched each molecule's shapes, conformers and spins. It sought the path from random guesses with the bonds half made, and by drawing the free molecules together, and followed each saddle down on both sides. Isomers of one complex are taken to interconvert freely.", "structures": "The lowest few forms of each molecule and the lowest path's saddles were relaxed in ωB97X-D3(BJ), in def2-TZVP with def2-SVP on C and H. So were that path's intermediates, and the reactants' complex and the deepest one where the potential binds them by over 34 kJ/mol, in one whole spin. That functional also gave the harmonic vibrations (by finite differences), the dipoles, the Mayer bond orders and the Hirshfeld charges, whose free atoms are spherical, spin-restricted Hartree–Fock ones.", "energies": "Single points on those structures in def2-TZVPD, with no counterpoise correction. ωB97M-V is the main method, and each molecule has the spin that is lowest in it. Open shells are unrestricted, and so is a singlet saddle, pair's complex or molecule with a partly filled d shell, where ωB97X-D3(BJ) finds that lower. Those states were tested for stability only in that functional, from which the others start. The d⁰ molecules of Cr, Ru and Os were tested too, unless a doubt says otherwise, but are taken as open shells only where all four functionals prefer that by 8 kJ/mol or more, since exact exchange favours it. Other singlet molecules are restricted and untested. r²SCAN has no exact exchange, and usually puts barriers too low. Spin–orbit coupling is left out, but for the levels of free O, OH and halogen atoms, which are from separate first-order PBE0 runs in our DFT code.", "CCSD(T)": "On restricted Hartree–Fock orbitals with a frozen core, in def2-TZVPP, plus MP2's change on going to def2-QZVPP. It isn't extrapolated to a complete basis. Transition metals' outer s and p shells, and the d shells of Ga to Br and In to I, are correlated in these valence bases with no counterpoise correction, which overbinds their saddles and complexes (by up to 26 kJ/mol, or 39%, in a few tests in MP2).", "thermal_terms": "Ideal gases at 1 bar, of rigid rotors with unscaled harmonic vibrations, each in one conformer. The entropy of modes under about 100 cm⁻¹ is damped by Grimme's formula. All the methods share these terms.", "rates": "Transition-state theory from the free reactants over each saddle, with Eckart's tunnelling. That is in series with their meeting, as hard spheres 5 Å across, and with the products' parting, by detailed balance with such a meeting (or for a single product, with its falling apart at kT/h). They're forward rates, in the limit of high pressure, with any complex in a steady state. An error of 10 kJ/mol changes one eightfold at 300 °C. The shared entropies' error can be tenfold too, and isn't in the spread."}, "known_errors": ["Against measurements on small molecules, ωB97M-V missed three of our five marks. Its reaction enthalpies are off by 7 kJ/mol on average (8%) in 27 cases with no transition metal, which passed, and by 20 (24%) in 14 with one, which missed. Its 16 rates of abstraction are off threefold on average, which passed. Its 12 other rates are off twentyfold, and their changes between like cases by 106%, which missed. The worst are its only two of transition metals: Ti(NMe2)4 with NH3 is ten million times too slow, for no known reason, and Fe(CO)4 with H2, which changes spin, 20,000 times too fast. Its 20 activation energies are off by 7 kJ/mol (42%), which missed. In that order CCSD(T), which lacks that Ti case, is off by 6%, 16%, elevenfold, eightfold and 21%. Four more cases have no calculated rate. Nearly all the rates are of silanes and germanes, and none is of Mo, W, Ru, Rh or Ir, nor of an exchange between centres, a silylation, an addition to an oxo or a transfer of O.", "In 47 random cases with a rate, most of them small, a separate search from other random starts gave one over ten times higher in 1 (2%), by 300,000 times, and over ten times lower in 2.", "DFT refines only the potential's lowest saddle for a stage, unless that fails. "], "molecules": {"RhCp(CO)": {"spin": "singlet", "other_spins_over_it_kJ_mol": {"triplet": {"ωB97M-V": 2.1, "PW6B95-D3(BJ)": 2.7, "PBE0-D3(BJ)": -0.2, "r²SCAN-D4": -1.4}}, "charges_e": ["Rh +0.22"], "dipole_D": 2.07, "symmetry_number": 1}, "H2O": {"spin": "singlet", "reacting_bonds": ["O–H 0.96 Å, order 1.00"], "dipole_D": 2.05, "symmetry_number": 2}, "RhHCp(OH)(CO)": {"spin": "singlet", "reacting_bonds": ["Rh–O 2.00 Å, order 0.83", "Rh–H 1.54 Å, order 0.87"], "charges_e": ["Rh +0.37"], "dipole_D": 3.64, "symmetry_number": 1}}, "the_parted_bond_in_the_product": "O–H 2.44 Å, order 0.00", "reaction_enthalpy_at_298_K_kJ_mol": {"ωB97M-V": -39.0, "PW6B95-D3(BJ)": -32.2, "PBE0-D3(BJ)": -38.4, "r²SCAN-D4": -67.7, "CCSD(T)": -44.8, "range": "35.5 kJ/mol, 80% of their mean size", "signs": "agree"}, "of_which_zero_point_kJ_mol": 6.5, "reaction_entropy_at_298_K_J_mol_K": -151.6, "ωB97M-V_reaction_free_energy_at_1_bar_kJ_mol": {"100 °C": 17.7, "200 °C": 33.0, "300 °C": 48.1, "400 °C": 63.1}, "paths": [{"whole_spin": "singlet", "tries": 264, "path": "The lowest found. A lower one may exist.", "stages": [{"saddle_between": "the reactants' complex and the product, by descents on the potential, whose saddle is like this one", "imaginary_mode_cm-1": "1138i", "enthalpy_over_the_free_reactants_at_298_K_kJ_mol": {"ωB97M-V": 19.4, "PW6B95-D3(BJ)": 20.8, "PBE0-D3(BJ)": 11.9, "r²SCAN-D4": -17.1, "CCSD(T)": 6.8, "range": "37.9 kJ/mol, 249% of their mean size", "signs": "differ"}, "of_which_zero_point_kJ_mol": 1.6, "entropy_at_298_K_J_mol_K": -155.2, "parting": ["O–H 1.47 Å, order 0.29"], "forming": ["Rh–O 2.08 Å, order 0.57", "Rh–H 1.57 Å, order 0.64"], "charge_on_the_first_reactants_atoms_e": 0.19, "structure_Å": "Rh 0.00 0.00 0.00; C 0.96 -2.02 -0.12; H 1.09 -2.53 -1.08; C 1.86 -1.12 0.49; H 2.84 -0.82 0.10; C 1.32 -0.73 1.78; H 1.80 -0.04 2.48; C 0.07 -1.32 1.92; H -0.62 -1.21 2.77; C -0.21 -2.06 0.70; H -1.10 -2.67 0.52; C -1.75 0.48 -0.39; O -2.83 0.74 -0.64; O 0.85 1.81 -0.55; H 0.38 0.68 -1.36; H 0.16 2.48 -0.61"}], "lowest_complexes_found": [{"what": "the reactants' complex", "enthalpy_over_the_free_reactants_at_298_K_kJ_mol": {"ωB97M-V": -74.1, "PW6B95-D3(BJ)": -68.5, "PBE0-D3(BJ)": -71.3, "r²SCAN-D4": -79.1, "range": "10.6 kJ/mol, 14% of their mean size", "signs": "agree"}, "entropy_at_298_K_J_mol_K": -142.6, "parting": ["O–H 0.97 Å, order 0.97"], "forming": ["Rh–O 2.22 Å, order 0.29", "Rh–H 2.67 Å, order 0.00"], "charge_on_the_first_reactants_atoms_e": -0.18}]}], "rates": {"°C": [100, 200, 300, 400], "log10_rate_constant_cm3_per_molecule_and_s": {"ωB97M-V": [-16.9, -16.3, -15.8, -15.4], "PW6B95-D3(BJ)": [-17.0, -16.4, -15.9, -15.5], "PBE0-D3(BJ)": [-15.8, -15.4, -15.1, -14.9], "r²SCAN-D4": [-12.1, -12.5, -12.6, -12.7], "CCSD(T)": [-15.1, -14.9, -14.7, -14.5], "range": [4.9, 3.9, 3.3, 2.8]}, "ωB97M-V_log10_chance_per_collision": [-7.6, -7.0, -6.6, -6.3], "ωB97M-V_limited_at_300_°C_by": "a saddle", "ωB97M-V_tunnelling_factor_at_the_highest_saddle": [2.4, 1.7, 1.4, 1.3]}, "doubts": ["A single product has to lose its energy in collisions, so at a reactor's low pressure the rate can be far lower, or the product may fall apart in another way."], "run_times": ["search over shapes, conformers and spins, with the learned potential OrbMol-v2, 3 runs (3 to 16 atoms): 13 to 72 s each on 4 vCPUs (Intel Xeon).", "ωB97X-D3(BJ) relaxations and vibrations, and single points in four functionals, in PySCF, 2 runs (13 to 16 atoms): 1,237 to 1,894 s each on 8 vCPUs (AMD EPYC).", "ωB97X-D3(BJ) relaxations and vibrations, and single points in four functionals, in PySCF (3 atoms): 18 s on 4 vCPUs (AMD EPYC).", "search for a reaction's path, with the learned potential OrbMol-v2, 3 runs (16 atoms): 332 to 520 s each on 16 vCPUs (AMD EPYC).", "ωB97X-D3(BJ) saddle search and vibrations, and single points in four functionals, in PySCF (16 atoms): 907 s on 8 vCPUs (AMD EPYC).", "ωB97X-D3(BJ) relaxation of a complex, its vibrations, and single points in four functionals, in PySCF (16 atoms): 1,297 s on 8 vCPUs (AMD EPYC).", "CCSD(T) in a triple-zeta basis, and MP2 in that and a quadruple-zeta one, in PySCF, 2 runs (16 atoms): 4,205 to 4,475 s each on 32 vCPUs (AMD EPYC).", "CCSD(T) in a triple-zeta basis, and MP2 in that and a quadruple-zeta one, in PySCF (13 atoms): 2,704 s on 16 vCPUs (Intel Xeon).", "CCSD(T) in a triple-zeta basis, and MP2 in that and a quadruple-zeta one, in PySCF (3 atoms): 5 s on 4 vCPUs (AMD EPYC)."]}